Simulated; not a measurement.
{"reaction": "SiHCl(NH2)2 + NH3 → SiH(NH2)3 + HCl", "what": "Protolysis in the gas: the NH2 of NH3 takes the place of Cl on Si, and that leaves with its H.", "about": "One reaction of two uncharged molecules in the gas. The first is a precursor for atomic layer or chemical vapour deposition, a fragment of one or the product of its earlier exchanges, and the other a co-reactant, etchant, by-product or radical that it may meet. Such reactions run where doses overlap, and are only analogues of those on a surface. The reaction was listed by rule, so the same pair may react faster in another way, and its molecules may never have been made. Each is taken as a monomer, though some, such as BH3 and many of Al's, dimerise. Formulas show which atoms are joined, and no multiple bonds.", "method": {"program": "PySCF 2.15.1, in Gaussian basis sets with density fitting. Elements beyond Kr have scalar-relativistic core potentials, and lighter ones no relativity.", "search": "The learned potential OrbMol-v2 searched each molecule's shapes, conformers and spins. It sought the path from random guesses with the bonds half made, and by drawing the free molecules together, and followed each saddle down on both sides. Isomers of one complex are taken to interconvert freely.", "structures": "The lowest few forms of each molecule and the lowest path's saddles were relaxed in ωB97X-D3(BJ), in def2-TZVP with def2-SVP on C and H. So were that path's intermediates, and the reactants' complex and the deepest one where the potential binds them by over 34 kJ/mol, in one whole spin. That functional also gave the harmonic vibrations (by finite differences), the dipoles, the Mayer bond orders and the Hirshfeld charges, whose free atoms are spherical, spin-restricted Hartree–Fock ones.", "energies": "Single points on those structures in def2-TZVPD, with no counterpoise correction. ωB97M-V is the main method, and each molecule has the spin that is lowest in it. Open shells are unrestricted, and so is a singlet saddle, pair's complex or molecule with a partly filled d shell, where ωB97X-D3(BJ) finds that lower. Those states were tested for stability only in that functional, from which the others start. The d⁰ molecules of Cr, Ru and Os were tested too, unless a doubt says otherwise, but are taken as open shells only where all four functionals prefer that by 8 kJ/mol or more, since exact exchange favours it. Other singlet molecules are restricted and untested. r²SCAN has no exact exchange, and usually puts barriers too low. Spin–orbit coupling is left out, but for the levels of free O, OH and halogen atoms, which are from separate first-order PBE0 runs in our DFT code.", "CCSD(T)": "On restricted Hartree–Fock orbitals with a frozen core, in def2-TZVPP, plus MP2's change on going to def2-QZVPP. It isn't extrapolated to a complete basis. Transition metals' outer s and p shells, and the d shells of Ga to Br and In to I, are correlated in these valence bases with no counterpoise correction, which overbinds their saddles and complexes (by up to 26 kJ/mol, or 39%, in a few tests in MP2).", "thermal_terms": "Ideal gases at 1 bar, of rigid rotors with unscaled harmonic vibrations, each in one conformer. The entropy of modes under about 100 cm⁻¹ is damped by Grimme's formula. All the methods share these terms.", "rates": "Transition-state theory from the free reactants over each saddle, with Eckart's tunnelling. That is in series with their meeting, as hard spheres 5 Å across, and with the products' parting, by detailed balance with such a meeting (or for a single product, with its falling apart at kT/h). They're forward rates, in the limit of high pressure, with any complex in a steady state. An error of 10 kJ/mol changes one eightfold at 300 °C. The shared entropies' error can be tenfold too, and isn't in the spread."}, "known_errors": ["Against measurements on small molecules, ωB97M-V missed three of our five marks. Its reaction enthalpies are off by 7 kJ/mol on average (8%) in 27 cases with no transition metal, which passed, and by 20 (24%) in 14 with one, which missed. Its 16 rates of abstraction are off threefold on average, which passed. Its 12 other rates are off twentyfold, and their changes between like cases by 106%, which missed. The worst are its only two of transition metals: Ti(NMe2)4 with NH3 is ten million times too slow, for no known reason, and Fe(CO)4 with H2, which changes spin, 20,000 times too fast. Its 20 activation energies are off by 7 kJ/mol (42%), which missed. In that order CCSD(T), which lacks that Ti case, is off by 6%, 16%, elevenfold, eightfold and 21%. Four more cases have no calculated rate. Nearly all the rates are of silanes and germanes, and none is of Mo, W, Ru, Rh or Ir, nor of an exchange between centres, a silylation, an addition to an oxo or a transfer of O.", "In 47 random cases with a rate, most of them small, a separate search from other random starts gave one over ten times higher in 1 (2%), by 300,000 times, and over ten times lower in 2.", "DFT refines only the potential's lowest saddle for a stage, unless that fails. "], "molecules": {"SiHCl(NH2)2": {"spin": "singlet", "reacting_bonds": ["Si–Cl 2.07 Å, order 1.10"], "charges_e": ["Si +0.41"], "dipole_D": 2.14, "symmetry_number": 1}, "NH3": {"spin": "singlet", "reacting_bonds": ["H–N 1.01 Å, order 1.00"], "dipole_D": 1.7, "symmetry_number": 3}, "SiH(NH2)3": {"spin": "singlet", "reacting_bonds": ["Si–N 1.72 Å, order 1.16"], "charges_e": ["Si +0.42"], "dipole_D": 1.11, "symmetry_number": 1}, "HCl": {"spin": "singlet", "reacting_bonds": ["H–Cl 1.28 Å, order 0.99"], "dipole_D": 1.26, "symmetry_number": 1}}, "reaction_enthalpy_at_298_K_kJ_mol": {"ωB97M-V": 43.3, "PW6B95-D3(BJ)": 46.1, "PBE0-D3(BJ)": 46.9, "r²SCAN-D4": 46.4, "CCSD(T)": 41.3, "range": "5.6 kJ/mol, 13% of their mean size", "signs": "agree"}, "of_which_zero_point_kJ_mol": -7.5, "reaction_entropy_at_298_K_J_mol_K": -12.0, "ωB97M-V_reaction_free_energy_at_1_bar_kJ_mol": {"100 °C": 47.7, "200 °C": 48.7, "300 °C": 49.4, "400 °C": 50.0}, "paths": [{"whole_spin": "singlet", "tries": 324, "path": "The lowest found. A lower one may exist.", "stages": [{"saddle_between": "the reactants' complex and an intermediate that of the reacting bonds has only the old H–N and the new Si–N, by descents in DFT", "imaginary_mode_cm-1": "102i", "enthalpy_over_the_free_reactants_at_298_K_kJ_mol": {"ωB97M-V": 18.5, "PW6B95-D3(BJ)": 20.1, "PBE0-D3(BJ)": 14.3, "r²SCAN-D4": 15.6, "CCSD(T)": 24.6, "range": "10.3 kJ/mol, 55% of their mean size", "signs": "agree"}, "of_which_zero_point_kJ_mol": 12.9, "entropy_at_298_K_J_mol_K": -170.4, "parting": ["Si–Cl 2.91 Å, order 0.26", "H–N 1.06 Å, order 0.82"], "forming": ["Si–N 1.87 Å, order 0.78", "H–Cl 1.98 Å, order 0.24"], "charge_on_the_first_reactants_atoms_e": -0.33, "structure_Å": "N 0.00 0.00 0.00; H 0.06 -0.32 -0.95; H 0.43 -0.61 0.68; Si -0.20 1.64 0.34; H -0.77 2.22 -0.90; N 0.91 2.81 0.87; H 1.48 2.62 1.69; H 1.29 3.48 0.23; Cl 0.52 0.60 2.96; N -1.66 1.76 1.51; H -2.45 1.19 1.21; H -1.22 1.34 2.38; H -1.95 2.71 1.68"}, {"saddle_between": "an intermediate that of the reacting bonds has only the old H–N and the new Si–N and the products' complex, by descents in DFT", "imaginary_mode_cm-1": "494i", "enthalpy_over_the_free_reactants_at_298_K_kJ_mol": {"ωB97M-V": 9.5, "PW6B95-D3(BJ)": 11.4, "PBE0-D3(BJ)": -1.7, "r²SCAN-D4": -4.7, "CCSD(T)": 13.0, "range": "17.7 kJ/mol, 220% of their mean size", "signs": "differ"}, "of_which_zero_point_kJ_mol": -2.8, "entropy_at_298_K_J_mol_K": -159.9, "parting": ["Si–Cl 3.46 Å, order 0.06", "H–N 1.34 Å, order 0.37"], "forming": ["Si–N 1.79 Å, order 0.96", "H–Cl 1.51 Å, order 0.62"], "charge_on_the_first_reactants_atoms_e": -0.18, "structure_Å": "N 0.00 0.00 0.00; H 0.66 -0.75 -0.15; H 0.43 0.79 0.47; Si -1.65 -0.33 0.28; H -2.01 -1.52 -0.52; N -2.33 -0.52 1.83; H -2.40 -1.44 2.25; H -2.18 0.20 2.52; Cl -1.20 2.78 1.73; N -2.43 1.18 -0.28; H -2.15 1.49 -1.20; H -3.44 1.20 -0.19; H -1.91 2.04 0.62"}], "lowest_complexes_found": [{"what": "an intermediate that of the reacting bonds has only the old H–N and the new Si–N", "enthalpy_over_the_free_reactants_at_298_K_kJ_mol": {"ωB97M-V": 16.0, "PW6B95-D3(BJ)": 18.6, "PBE0-D3(BJ)": 9.3, "r²SCAN-D4": 9.1, "range": "9.5 kJ/mol, 72% of their mean size", "signs": "agree"}, "entropy_at_298_K_J_mol_K": -156.1, "parting": ["Si–Cl 3.22 Å, order 0.12", "H–N 1.10 Å, order 0.73"], "forming": ["Si–N 1.85 Å, order 0.83", "H–Cl 1.83 Å, order 0.36"], "charge_on_the_first_reactants_atoms_e": -0.3}]}], "rates": {"°C": [100, 200, 300, 400], "log10_rate_constant_cm3_per_molecule_and_s": {"ωB97M-V": [-17.9, -17.2, -16.7, -16.4], "PW6B95-D3(BJ)": [-18.2, -17.4, -16.9, -16.5], "PBE0-D3(BJ)": [-17.4, -16.7, -16.3, -16.0], "r²SCAN-D4": [-17.5, -16.9, -16.4, -16.1], "CCSD(T)": [-18.8, -17.9, -17.3, -16.8], "range": [1.4, 1.2, 1.0, 0.8]}, "ωB97M-V_log10_chance_per_collision": [-8.7, -8.0, -7.6, -7.2], "ωB97M-V_limited_at_300_°C_by": "a saddle", "ωB97M-V_tunnelling_factor_at_the_highest_saddle": [1.0, 1.0, 1.0, 1.0]}, "run_times": ["search over shapes, conformers and spins, with the learned potential OrbMol-v2, 4 runs (2 to 11 atoms): 10 to 30 s each on 4 vCPUs (AMD EPYC, Intel Xeon).", "ωB97X-D3(BJ) relaxations and vibrations, and single points in four functionals, in PySCF, 2 runs (9 to 11 atoms): 147 to 261 s each on 8 vCPUs (AMD EPYC, Intel Xeon).", "ωB97X-D3(BJ) relaxations and vibrations, and single points in four functionals, in PySCF, 2 runs (2 to 4 atoms): 8 to 16 s each on 4 vCPUs (AMD EPYC).", "search for a reaction's path, with the learned potential OrbMol-v2, 2 runs (13 atoms): 327 to 565 s each on 16 vCPUs (AMD EPYC).", "ωB97X-D3(BJ) saddle search and vibrations, and single points in four functionals, in PySCF, 2 runs (13 atoms): 581 to 948 s each on 8 vCPUs (AMD EPYC, Intel Xeon).", "ωB97X-D3(BJ) relaxation of a complex, its vibrations, and single points in four functionals, in PySCF (13 atoms): 568 s on 8 vCPUs (Intel Xeon).", "CCSD(T) in a triple-zeta basis, and MP2 in that and a quadruple-zeta one, in PySCF, 2 runs (13 atoms): 479 to 585 s each on 16 vCPUs (AMD EPYC).", "CCSD(T) in a triple-zeta basis, and MP2 in that and a quadruple-zeta one, in PySCF, 2 runs (9 to 11 atoms): 77 to 273 s each on 8 vCPUs (AMD EPYC).", "CCSD(T) in a triple-zeta basis, and MP2 in that and a quadruple-zeta one, in PySCF, 2 runs (2 to 4 atoms): 4 to 8 s each on 4 vCPUs (AMD EPYC)."]}